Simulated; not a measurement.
{"formula": "TiRh", "space_group": "Cmcm", "property": "plasma frequency and Fermi velocity", "method": {"name": "r²SCAN", "program": "The DFT code and BoltzTraP2 26.3.1", "known_error": "In our tests on 28 metals, its plasma frequencies missed the measured ones by 13% in the median and were mostly too high, most of all in the magnets Fe and FeSn, at 1.7 and 2.6 times the measured."}, "notes": ["BoltzTraP2 interpolated the bands from 2070 irreducible k-points. The sums over the Fermi surface are at 300 K, without spin–orbit coupling. The plasma frequency is Drude's, unscreened. All electrons are taken to have one mean free path λ, which isn't calculated. Correlations that make electrons heavier are left out."], "caution": "The crystal's structure or ground state is in some doubt; see the notes after the results.", "structure": {"cell": {"a": 3.026, "b": 18.694, "c": 4.264}, "sites": [["Ti", "4c", 0, 0.0603, 0.25], ["Ti", "4c", 0, 0.8035, 0.25], ["Rh", "4c", 0, 0.4425, 0.25], ["Rh", "4c", 0, 0.6692, 0.25]], "relaxed_in": "r²SCAN", "starting_structure": "a guess, made by putting other elements into another crystal's structure, and relaxing or resizing it with learned potentials"}, "values": {"plasma_frequency_eV": 2.42, "rms_fermi_velocity_1e5_m_per_s": 2.63, "resistivity_times_mean_free_path_1e-16_ohm_m2": 24.6, "lowest_plasma_frequency_eV": 1.25, "highest_plasma_frequency_eV": 3.04, "resistivity_times_mean_free_path_along_best_axis_1e-16_ohm_m2": 15.3, "resistivity_times_mean_free_path_along_worst_axis_1e-16_ohm_m2": 77.6}, "ground_state": {"method": "r²SCAN", "program": "dft", "energy_above_hull_meV_per_atom": 0, "magnetic_order": "none"}, "notes_on_the_results": {"notes": ["The plasma frequency is 3.04 eV along a, 2.59 along c and 1.25 along b, with a root mean square of 2.42. On their own k-mesh, these sums have 0.49 states per eV and atom at the Fermi level.", "The resistivity times λ is 15.3 × 10⁻¹⁶ Ω m² along a, 23.0 along c and 77.6 along b, with a harmonic mean of 24.6.", "The remaining notes are on the crystal's structure and ground state.", "Learned potentials relaxed some other structures of this formula and put them higher, and DFT didn't calculate them, so one may still be lower."]}, "run_times": {"this_property": ["r²SCAN single point with band energies (8 atoms, 450 k-points, bands at 125 k-points): 22 s on 4 vCPUs (AMD EPYC).", "r²SCAN single point with band energies, 7 runs (8 atoms, 450 k-points): from 10 s (bands at 330 k-points) to 19 s (bands at 1,035 k-points) on 16 vCPUs, summing to 97 s.", "BoltzTraP2, band interpolation and Boltzmann transport, 4 runs (8 atoms, 8 bands): from 3 s (125 irreducible k-points) to 23 s (2,070 irreducible k-points) on 4 vCPUs (Intel Xeon), summing to 36 s.", "Together these used 30 vCPU-minutes."]}}